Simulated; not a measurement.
{"formula": "Ra2PmSbO6", "space_group": "Fm-3m", "property": "refractive index and optical absorption", "method": {"name": "r²SCAN by independent particles, moved to HSE06's gap, without excitons, local fields, phonons or spin–orbit coupling", "program": "our DFT code", "known_error": "We have no test with 4f electrons held in the core, and in our tests on 54 other crystals with direct gaps over 1.2 eV, it missed the refractive index measured below the gap by 3% on average."}, "notes": ["If p, d or f levels of Sb form a band edge, spin–orbit coupling mixes them, which can brighten a weak or forbidden transition, though not one that parity forbids. The 4f electrons of Pm are held in the core, so every transition from or to them is missing, and the real crystal can absorb light below these onsets.", "The remaining notes are on the crystal's structure and ground state.", "Nearly all the compounds of Ra from which the hull is built are copies of like elements' compounds, so a missing competing phase is likelier than usual.", "Pm is calculated as trivalent, with its 4f electrons held in the core, so their moment and levels are left out. Its PAW file is pslibrary's, regenerated with an added f projector that was set by agreement with VASP.", "The gap in r²SCAN is usually too narrow, but the 4f levels that are left out, above all Pr's and Tb's, can really lie inside a wide gap, and make the real one narrower still.", "The ground state's values with spin–orbit coupling are our DFT code's without it, plus the changes that VASP finds in r²SCAN, since our DFT code can't add it with our PAW files that hold 4f electrons in the core."], "values": {"refractive_index_at_long_wavelengths": 1.96, "electronic_permittivity": 3.85, "refractive_index_at_589_nm": 1.99, "abbe_number": 44, "onset_of_direct_absorption_at_1_per_μm_eV": 5.78, "onset_above_band_gap_eV": 0.44, "onset_of_direct_absorption_at_10_per_μm_eV": 6.32, "direct_absorption_at_589_nm_per_μm": 0, "efficiency_of_an_ideal_solar_cell_0.5_μm_thick_by_direct_absorption_percent": 0.0}, "structure": {"cell": {"a": 8.644}, "sites": [["Ra", "8c", 0.25, 0.25, 0.25], ["Pm", "4a", 0, 0, 0], ["Sb", "4b", 0.5, 0.5, 0.5], ["O", "24e", 0.2683, 0, 0]], "relaxed_in": "r²SCAN", "starting_structure": "a guess, made by putting other elements into another crystal's structure, with its cell estimated from like compounds, by learned potentials and a fit to DFT's volumes"}, "ground_state": {"method": "r²SCAN", "program": "our DFT code", "energy_above_hull_meV_per_atom": 0, "magnetic_order_without_4f_moments": "none"}, "notes_on_the_results": {"notes": ["Every transition is moved up by 0.90 eV, which makes the least direct gap 5.35 eV, as in HSE06. That is also its band gap.", "The transition across r²SCAN's least direct gap, at Γ, is forbidden or nearly so: its Kane energy 2|p|²/m is under 0.01 eV. The first transition at that point whose mean Kane energy is 1 eV or more lies 0.43 eV higher.", "Direct absorption that is under 1 per μm, but can still matter in a thick piece, begins at the least direct gap of 5.35 eV.", "Up to 12 eV, the mean ε₂, smoothed by 0.1 eV, has peaks of 5.5 at 7.2 eV, 4.8 at 7.8 eV, 5.5 at 9.3 eV and 4.4 at 11.8 eV.", "The onsets share the error of HSE06's gap. In our tests on crystals other than halides to which it gave 4 to 6 eV, HSE06 missed 14 measured band gaps by 0.4 eV on average, nearly always too narrow, and 28 edges of absorption by as much, either way."]}, "run_times": {"this_property": ["Our DFT code, HSE06 single point with band energies (10 atoms, 3×3×3 k-mesh, bands at 4 k-points): 89 s on 16 vCPUs (Intel Xeon).", "Our DFT code, r²SCAN single point with independent-particle optics, 2 runs (10 atoms, 5×5×5 k-mesh): 7 s (1 k-point for the optics, 34 empty bands) and 53 s (49 empty bands, k·p interpolation between the k-points) on 4 vCPUs (AMD EPYC).", "Together these used 28 vCPU-minutes."]}}